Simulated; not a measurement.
{"material": "R-3m Sb(0001) on C2/c SnNb₂O₆(001)", "family": "metals on semiconductors and insulators", "design": {"substrate": "SnNb2O6", "film": "Sb", "fit": 1}, "method": "One abrupt interface between two stoichiometric slabs in vacuum, at 0 K, with the film strained to the substrate. Indices are on the axes of each space group's standard setting. Each crystal was relaxed beforehand in r²SCAN+rVV10 in VASP. The learned potential PET-MAD ranked its faces and endings, and with D3 chose the arrangement, and but for magnetic metals and some other magnets set the film's thinning and inner displacements and each slab's far face, which DFT holds as they are. r²SCAN+rVV10 in our DFT code (PAW, 480 eV, dipole correction) relaxed up to 6 Å on each side of the interface, and the same atoms of each slab alone, for up to three pairs of endings. The values are those of the pair with the highest work of separation less the cost of its two cuts, which is the potential's less what the bare slabs gain in DFT. Band edges are those of the unstrained bulk crystals in HSE06, plus any spin–orbit shift from r²SCAN in VASP, lined up by the atoms' potentials in each slab's middle, and followed to the interface along any field there.", "check_against_measurements": {"summary": "The barriers were compared with published measurements on 249 pairs, whatever face was measured and with a pair's two barriers related by its measured gap, and were 0.45 eV off for electrons and 0.53 for holes (root mean square), with the largest misses on wide gaps. Their differences between two substrates under one metal beat predicting none, though for electrons only narrowly without the gaps of over 5 eV, but those between two metals on one substrate didn't: they were 0.44 eV off against 0.38, though 70% of those measured at 0.2 eV or more had the right sign. The works were compared with those of 62 pairs, mostly from liquid drops on ceramics or glass and then raised by 28% (the median by which the solid metals' calculated surface energies exceed their liquids' measured surface tensions), and were 0.76 J/m² too high on average, most of all on nitrides, SiC and diamond, and their differences were worse than predicting none (1.04 against 0.54 J/m²). The dipole is unchecked. Where two metals' barriers were calculated to differ by 0.65 eV or more, the measured difference was typically a third of that, so a ranking of metals is the calculation's, and may not hold in real contacts. The 25 electron barriers that were calculated at 0.6 eV or less, with 1.5 eV or more for holes, were 0.5 eV too low on average. About a fifth of the library was added after this comparison: most of its magnets, ordered alloys and semimetals, every crystal of over 24 atoms, and those with Pr, Nd or a noble gas. Eleven electron barriers with those metals, seven of them Cr's, were then 0.77 eV off, or 0.43 without Cr on BN, which was 2.2 eV too low. Three more were stopped unfinished.", "properties": {"electron barrier": {"bar": "missed, with an error in a change of substrate of 0.63 eV, against a bar of 0.40 and 1.31 for predicting no change", "least_change_taken_as_resolved": "0.65 eV"}, "hole barrier": {"bar": "missed, with an error in a change of substrate of 0.80 eV, against a bar of 0.40 and 1.71 for predicting no change", "least_change_taken_as_resolved": "0.8 eV"}}, "failed": {"a barrier's change between two metals on one substrate": "an error of 0.44 eV, against a bar of 0.40 and 0.38 for predicting no change", "work of separation": "an error in a change of 1.04 J/m², against a bar of 0.45 and 0.54 for predicting no change"}}, "known_limit": "Against measurements of liquid metals on crystals with a gap, this method's works of separation did worse than predicting no change. They are those of ideal, clean faces, and can be many times the measured ones, above all on diamond, SiC and nitrides. Our DFT code often warns that a k-mesh, which is shifted off Γ, lacks the crystal's symmetry. For 107 bulk crystals with that warning, the HSE06 gaps were within 0.1 eV of VASP's. Its effect on the slabs is untested.", "warnings": ["Nothing tests how far the two crystals would react in time, or whether this interface could be grown. Other faces, endings or oxygen contents can give very different values."], "caution": "Some of these results are doubtful; see the notes after them.", "substrate": {"formula": "SnNb2O6", "space_group": "C2/c", "lattice_lengths_A": [17.081, 4.876, 5.55], "face": "(001)", "cells_in_the_ending": 1, "outer_planes_before_relaxing": "O₂, NbO at 0.5 Å, Sn at 1.0 Å, NbO at 1.5 Å", "on_the_relaxed_bare_face": "each element's outermost atom lies at a depth of 0.0 Å for O, 0.9 Å for Sn and 1.0 Å for Nb", "hse06_gap_eV": 2.48, "r2scan_rvv10_gap_without_spin_orbit_coupling_eV": 1.91, "spin_orbit_coupling_included": true, "bare_ionisation_energy_eV": 6.87, "bare_electron_affinity_eV": 4.39}, "film": {"formula": "Sb", "space_group": "R-3m", "lattice_lengths_A": [4.33, 4.33, 11.337], "face": "(0001)", "cells_in_the_ending": 1, "outer_planes_before_relaxing": "Sb, Sb at 1.5 Å", "note": "The lattice lengths are the unstrained crystal's, and the bare levels the strained film's.", "bare_work_function_eV": 4.11}, "fit": "8 cells of Sb(0001) on 3 of SnNb₂O₆(001), with [41-50] along [1-30], in 124.9 Å² and 253 atoms; the film is strained by −1.4% and −2.5% in the plane and +2.5% along its normal", "values": {"electron_barrier_eV": 0.33, "hole_barrier_eV": 2.15, "work_of_separation_J_per_m2": 0.27, "shortest_distance_across_A": 2.93, "interface_dipole_eV": -0.61}, "standard_errors": {"electron_barrier_eV": 0.2, "hole_barrier_eV": 0.2, "interface_dipole_eV": 0.2}, "definitions": {"electron_barrier_eV": "The substrate's conduction edge less the Fermi level.", "hole_barrier_eV": "The Fermi level less the substrate's valence edge.", "work_of_separation_J_per_m2": "The energy to part the interface into two relaxed slabs, with the film still strained.", "shortest_distance_across_A": "The shortest distance between an atom of the substrate and one of the film.", "interface_dipole_eV": "How far joining raises the film's levels against the substrate's, from where a common vacuum level puts them.", "standard_errors": "Rough allowances for tied endings, a field in a slab, charge in r²SCAN's bands or a semimetal's gap on the k-mesh. They aren't statistical, and leave out the method's own error."}, "search": ["the learned potential PET-MAD, with D3's dispersion, relaxed 32 placings, and has a work of separation of 0.34 J/m² for this one", "SnNb₂O₆ ends, before relaxing and in one cell of its face, in O₂, NbO at 0.5 Å, Sn at 1.0 Å, NbO at 1.5 Å", "Sb ends, before relaxing and in one cell of its face, in Sb, Sb at 1.5 Å"], "other_endings": [], "bonding": "shortest distance across 2.93 Å (Sb–O, the film's atom first); contacts within 1.17 times their covalent radii and 0.7 Å of both atoms' shortest: Sb–Nb 0.8 per nm² at 3.33 Å", "structure": {"cell_A": [[-7.315, -8.54, 0.0], [7.315, -8.54, 0.0], [0.0, 0.0, 48.0]], "symbols": "O O O Nb Sn Nb O O O O O O Nb Sn Nb O O O O O O Nb Sn Nb O O O O O O Nb Sn Nb O O O O O O Nb Sn Nb O O O O O O Nb Sn Nb O O O O O O Nb Sn Nb O O O O O O Nb Sn Nb O O O O O O Nb Sn Nb O O O O O O Nb Sn Nb O O O O O O Nb Sn Nb O O O O O O Nb Sn Nb O O O O O O Nb Sn Nb O O O O O O Nb Sn Nb O O O O O O Nb Sn Nb O O O O O O Nb Sn Nb O O O O O O Nb Sn Nb O O O O O O Nb Sn Nb O O O O O O Nb Sn Nb O O O O O O Nb Sn Nb O O O O O O Nb Sn Nb O O O Sb Sb Sb Sb Sb Sb Sb Sb Sb Sb Sb Sb Sb Sb Sb Sb Sb Sb Sb Sb Sb Sb Sb Sb Sb Sb Sb Sb Sb Sb Sb Sb Sb Sb Sb Sb Sb Sb Sb Sb Sb Sb Sb Sb Sb Sb Sb Sb Sb Sb Sb Sb Sb Sb Sb Sb Sb Sb Sb Sb Sb Sb Sb Sb", "substrate_atoms": 189, "positions_from_the_learned_potential_A": [[4.75, -10.62, 6.75], [-1.79, -6.4, 6.67], [-0.06, -3.63, 7.11], [-1.16, -5.03, 7.7], [1.65, -7.84, 7.6], [3.73, -11.02, 8.07], [-2.7, -4.37, 8.53], [2.89, -9.33, 8.5], [-0.09, -5.97, 8.86], [5.04, -10.61, 9.61], [-2.74, -6.93, 9.6], [0.2, -3.54, 10.03], [1.26, -5.33, 10.26], [-1.3, -8.28, 10.53], [-1.2, -2.6, 11.0], [-2.15, -4.53, 11.21], [-0.39, -0.97, 11.43], [0.22, -5.9, 11.64], [4.67, -10.74, 12.38], [-2.05, -7.07, 12.52], [-0.31, -3.51, 12.83], [-1.27, -5.42, 12.98], [1.3, -8.32, 13.39], [3.61, -11.22, 13.81], [-2.75, -4.59, 13.95], [2.83, -9.57, 14.27], [-0.2, -5.9, 14.4], [5.08, -10.79, 15.16], [-2.83, -7.12, 15.29], [0.31, -3.56, 15.61], [1.27, -5.47, 15.76], [-1.3, -8.37, 16.17], [-1.17, -2.73, 16.58], [-2.13, -4.64, 16.73], [-0.39, -1.08, 17.04], [0.2, -5.95, 17.18], [4.67, -10.84, 17.93], [-2.05, -7.17, 18.07], [-0.31, -3.61, 18.38], [-1.27, -5.52, 18.53], [1.3, -8.42, 18.94], [3.61, -11.32, 19.35], [-2.75, -4.68, 19.5], [2.83, -9.67, 19.82], [-0.2, -6.0, 19.95], [5.08, -10.82, 20.7], [2.07, -7.22, 20.93], [0.29, -3.67, 21.13], [1.26, -5.58, 21.31], [-1.26, -8.47, 21.71], [-1.19, -2.88, 22.06], [-2.27, -4.63, 22.35], [-0.26, -1.3, 22.75], [0.2, -6.09, 22.74], [4.8, -10.73, 23.46], [-1.95, -7.36, 23.84], [-0.3, -3.8, 23.8], [-1.11, -5.71, 24.25], [1.63, -8.89, 24.7], [3.75, -11.75, 24.56], [-2.51, -4.61, 25.22], [3.09, -10.41, 25.62], [-0.1, -6.07, 25.61], [-5.01, -10.62, 6.75], [3.09, -6.4, 6.67], [-2.5, -12.17, 7.11], [3.72, -5.03, 7.7], [6.52, -7.84, 7.6], [1.29, -2.48, 8.07], [2.17, -4.37, 8.53], [0.45, -0.79, 8.5], [4.79, -5.97, 8.86], [-4.71, -10.61, 9.61], [2.14, -6.93, 9.6], [-2.24, -12.08, 10.03], [-1.18, -13.87, 10.26], [3.58, -8.28, 10.53], [-3.63, -11.14, 11.0], [2.73, -4.53, 11.21], [-2.82, -9.51, 11.43], [-2.22, -14.44, 11.64], [-5.08, -10.74, 12.38], [2.83, -7.07, 12.52], [-2.75, -12.05, 12.83], [3.61, -5.42, 12.98], [6.17, -8.32, 13.39], [1.17, -2.68, 13.81], [2.13, -4.59, 13.95], [0.39, -1.03, 14.27], [4.67, -5.9, 14.4], [-4.67, -10.79, 15.16], [2.05, -7.12, 15.29], [-2.13, -12.1, 15.61], [-1.17, -14.01, 15.76], [3.58, -8.37, 16.17], [-3.61, -11.27, 16.58], [2.75, -4.64, 16.73], [-2.83, -9.62, 17.04], [5.08, -5.95, 17.18], [-5.08, -10.84, 17.93], [2.83, -7.17, 18.07], [-2.75, -12.15, 18.38], [3.61, -5.52, 18.53], [6.17, -8.42, 18.94], [1.17, -2.78, 19.35], [2.13, -4.68, 19.5], [0.39, -1.13, 19.82], [4.67, -6.0, 19.95], [-4.65, -10.85, 20.68], [-0.41, -15.79, 20.93], [-2.13, -12.21, 21.14], [-1.21, -14.14, 21.33], [3.57, -8.54, 21.72], [-3.58, -11.37, 22.06], [2.65, -4.62, 22.33], [-2.72, -9.74, 22.66], [5.04, -6.07, 22.78], [-4.93, -10.66, 23.43], [2.87, -7.35, 23.95], [-2.69, -12.27, 23.85], [3.69, -5.66, 24.24], [6.44, -8.87, 24.65], [1.25, -3.05, 24.52], [2.32, -4.45, 25.14], [0.59, -1.73, 25.61], [4.62, -5.9, 25.68], [-0.13, -10.62, 6.75], [0.65, -14.94, 6.67], [2.38, -12.17, 7.11], [1.28, -13.57, 7.7], [-3.23, -7.84, 7.6], [-1.15, -11.02, 8.07], [-0.27, -12.91, 8.53], [-1.99, -9.33, 8.5], [-4.96, -5.97, 8.86], [0.16, -10.61, 9.61], [-0.3, -15.47, 9.6], [2.63, -12.08, 10.03], [-3.62, -5.33, 10.26], [-6.18, -8.28, 10.53], [1.24, -11.14, 11.0], [0.29, -13.07, 11.21], [2.05, -9.51, 11.43], [-4.66, -5.9, 11.64], [-0.2, -10.74, 12.38], [0.39, -15.61, 12.52], [2.13, -12.05, 12.83], [1.17, -13.96, 12.98], [-3.58, -8.32, 13.39], [-1.27, -11.22, 13.81], [-0.31, -13.13, 13.95], [-2.05, -9.57, 14.27], [2.24, -14.44, 14.4], [0.2, -10.79, 15.16], [-0.39, -15.66, 15.29], [2.75, -12.1, 15.61], [-3.61, -5.47, 15.76], [-6.17, -8.37, 16.17], [1.27, -11.27, 16.58], [0.31, -13.18, 16.73], [2.05, -9.62, 17.04], [-4.67, -5.95, 17.18], [-0.2, -10.84, 17.93], [0.39, -15.71, 18.07], [2.13, -12.15, 18.38], [1.17, -14.06, 18.53], [-3.58, -8.42, 18.94], [-1.27, -11.32, 19.35], [-0.31, -13.22, 19.5], [-2.05, -9.67, 19.82], [-5.08, -6.0, 19.95], [0.19, -10.84, 20.73], [-2.8, -7.21, 20.91], [2.72, -12.19, 21.14], [-3.65, -5.6, 21.32], [-6.17, -8.49, 21.75], [1.24, -11.45, 22.09], [0.23, -13.23, 22.28], [2.12, -9.81, 22.75], [-4.71, -6.16, 22.72], [-0.1, -10.86, 23.57], [0.39, -15.94, 23.79], [2.17, -12.41, 23.8], [1.25, -14.29, 24.23], [-3.3, -8.8, 24.61], [-1.19, -11.66, 24.77], [-0.06, -13.15, 25.2], [-1.87, -10.12, 25.58], [-5.06, -6.23, 25.57], [-3.8, -7.22, 41.33], [2.3, -13.63, 39.79], [-2.57, -5.09, 37.41], [3.54, -11.49, 35.88], [2.32, -13.63, 33.57], [-2.55, -5.08, 32.03], [-3.75, -7.21, 29.65], [2.37, -13.6, 28.11], [-0.14, -5.09, 41.33], [-1.36, -2.95, 39.79], [1.09, -2.95, 37.41], [-0.11, -0.82, 35.88], [-1.34, -2.95, 33.57], [1.11, -2.95, 32.03], [-0.12, -5.1, 29.61], [-1.33, -2.94, 28.12], [-0.14, -13.63, 41.33], [-1.36, -11.49, 39.79], [1.09, -11.49, 37.41], [-0.11, -9.36, 35.88], [-1.34, -11.49, 33.57], [1.1, -11.5, 32.03], [-0.06, -13.68, 29.67], [-1.26, -11.58, 28.15], [3.51, -11.49, 41.33], [2.3, -9.36, 39.79], [4.75, -9.36, 37.41], [3.54, -7.22, 35.88], [2.32, -9.36, 33.57], [4.77, -9.36, 32.03], [3.57, -11.48, 29.7], [2.34, -9.31, 28.2], [-0.14, -0.82, 41.33], [5.96, -7.22, 39.79], [1.09, -15.76, 37.41], [-0.11, -13.63, 35.88], [5.97, -7.22, 33.57], [1.11, -15.77, 32.04], [-0.09, -0.82, 29.64], [6.01, -7.24, 28.09], [-0.14, -9.36, 41.33], [-1.36, -7.22, 39.79], [1.09, -7.22, 37.41], [-0.11, -5.09, 35.88], [-1.34, -7.22, 33.57], [1.1, -7.22, 32.03], [-0.15, -9.34, 29.65], [-1.35, -7.23, 28.05], [3.51, -7.22, 41.33], [2.3, -5.09, 39.79], [-2.57, -13.63, 37.41], [-3.77, -11.49, 35.88], [2.32, -5.09, 33.57], [-2.54, -13.63, 32.03], [3.59, -7.19, 29.71], [2.35, -5.13, 28.11], [-3.8, -11.49, 41.33], [-5.02, -9.36, 39.79], [-2.57, -9.36, 37.41], [-3.77, -7.22, 35.88], [-5.0, -9.36, 33.57], [-2.55, -9.36, 32.03], [-3.76, -11.5, 29.61], [-4.95, -9.33, 28.09]], "relaxed_positions_A": [[4.75, -10.62, 6.75], [-1.79, -6.4, 6.67], [-0.06, -3.63, 7.11], [-1.16, -5.03, 7.7], [1.65, -7.84, 7.6], [3.73, -11.02, 8.07], [-2.7, -4.37, 8.53], [2.89, -9.33, 8.5], [-0.09, -5.97, 8.86], [5.04, -10.61, 9.61], [-2.74, -6.93, 9.6], [0.2, -3.54, 10.03], [1.26, -5.33, 10.26], [-1.3, -8.28, 10.53], [-1.2, -2.6, 11.0], [-2.15, -4.53, 11.21], [-0.39, -0.97, 11.43], [0.22, -5.9, 11.64], [4.67, -10.74, 12.38], [-2.05, -7.07, 12.52], [-0.31, -3.51, 12.83], [-1.27, -5.42, 12.98], [1.3, -8.32, 13.39], [3.61, -11.22, 13.81], [-2.75, -4.59, 13.95], [2.83, -9.57, 14.27], [-0.2, -5.9, 14.4], [5.08, -10.79, 15.16], [-2.83, -7.12, 15.29], [0.31, -3.56, 15.61], [1.27, -5.47, 15.76], [-1.3, -8.37, 16.17], [-1.17, -2.73, 16.58], [-2.13, -4.64, 16.73], [-0.39, -1.08, 17.04], [0.2, -5.95, 17.18], [4.67, -10.84, 17.93], [-2.05, -7.17, 18.07], [-0.31, -3.61, 18.38], [-1.27, -5.52, 18.53], [1.3, -8.42, 18.94], [3.61, -11.32, 19.35], [-2.75, -4.68, 19.5], [2.83, -9.67, 19.82], [-0.2, -6.0, 19.95], [5.09, -10.82, 20.68], [2.08, -7.22, 20.91], [0.3, -3.66, 21.12], [1.27, -5.58, 21.32], [-1.26, -8.43, 21.76], [-1.19, -2.88, 22.06], [-2.26, -4.63, 22.31], [-0.26, -1.31, 22.75], [0.2, -6.09, 22.72], [4.79, -10.76, 23.46], [-1.95, -7.37, 23.78], [-0.3, -3.81, 23.8], [-1.11, -5.71, 24.25], [1.64, -8.88, 24.75], [3.74, -11.75, 24.59], [-2.49, -4.62, 25.22], [3.11, -10.39, 25.61], [-0.05, -6.1, 25.56], [-5.01, -10.62, 6.75], [3.09, -6.4, 6.67], [-2.5, -12.17, 7.11], [3.72, -5.03, 7.7], [6.52, -7.84, 7.6], [1.29, -2.48, 8.07], [2.17, -4.37, 8.53], [0.45, -0.79, 8.5], [4.79, -5.97, 8.86], [-4.71, -10.61, 9.61], [2.14, -6.93, 9.6], [-2.24, -12.08, 10.03], [-1.18, -13.87, 10.26], [3.58, -8.28, 10.53], [-3.63, -11.14, 11.0], [2.73, -4.53, 11.21], [-2.82, -9.51, 11.43], [-2.22, -14.44, 11.64], [-5.08, -10.74, 12.38], [2.83, -7.07, 12.52], [-2.75, -12.05, 12.83], [3.61, -5.42, 12.98], [6.17, -8.32, 13.39], [1.17, -2.68, 13.81], [2.13, -4.59, 13.95], [0.39, -1.03, 14.27], [4.67, -5.9, 14.4], [-4.67, -10.79, 15.16], [2.05, -7.12, 15.29], [-2.13, -12.1, 15.61], [-1.17, -14.01, 15.76], [3.58, -8.37, 16.17], [-3.61, -11.27, 16.58], [2.75, -4.64, 16.73], [-2.83, -9.62, 17.04], [5.08, -5.95, 17.18], [-5.08, -10.84, 17.93], [2.83, -7.17, 18.07], [-2.75, -12.15, 18.38], [3.61, -5.52, 18.53], [6.17, -8.42, 18.94], [1.17, -2.78, 19.35], [2.13, -4.68, 19.5], [0.39, -1.13, 19.82], [4.67, -6.0, 19.95], [-4.64, -10.85, 20.66], [-0.41, -15.78, 20.9], [-2.13, -12.21, 21.13], [-1.21, -14.14, 21.34], [3.56, -8.51, 21.78], [-3.58, -11.36, 22.06], [2.65, -4.62, 22.31], [-2.72, -9.74, 22.63], [5.04, -6.06, 22.77], [-4.95, -10.67, 23.41], [2.88, -7.35, 23.92], [-2.69, -12.26, 23.85], [3.68, -5.64, 24.24], [6.43, -8.85, 24.67], [1.24, -3.03, 24.53], [2.32, -4.42, 25.13], [0.58, -1.69, 25.59], [4.65, -5.86, 25.65], [-0.13, -10.62, 6.75], [0.65, -14.94, 6.67], [2.38, -12.17, 7.11], [1.28, -13.57, 7.7], [-3.23, -7.84, 7.6], [-1.15, -11.02, 8.07], [-0.27, -12.91, 8.53], [-1.99, -9.33, 8.5], [-4.96, -5.97, 8.86], [0.16, -10.61, 9.61], [-0.3, -15.47, 9.6], [2.63, -12.08, 10.03], [-3.62, -5.33, 10.26], [-6.18, -8.28, 10.53], [1.24, -11.14, 11.0], [0.29, -13.07, 11.21], [2.05, -9.51, 11.43], [-4.66, -5.9, 11.64], [-0.2, -10.74, 12.38], [0.39, -15.61, 12.52], [2.13, -12.05, 12.83], [1.17, -13.96, 12.98], [-3.58, -8.32, 13.39], [-1.27, -11.22, 13.81], [-0.31, -13.13, 13.95], [-2.05, -9.57, 14.27], [2.24, -14.44, 14.4], [0.2, -10.79, 15.16], [-0.39, -15.66, 15.29], [2.75, -12.1, 15.61], [-3.61, -5.47, 15.76], [-6.17, -8.37, 16.17], [1.27, -11.27, 16.58], [0.31, -13.18, 16.73], [2.05, -9.62, 17.04], [-4.67, -5.95, 17.18], [-0.2, -10.84, 17.93], [0.39, -15.71, 18.07], [2.13, -12.15, 18.38], [1.17, -14.06, 18.53], [-3.58, -8.42, 18.94], [-1.27, -11.32, 19.35], [-0.31, -13.22, 19.5], [-2.05, -9.67, 19.82], [-5.08, -6.0, 19.95], [0.2, -10.85, 20.73], [-2.79, -7.2, 20.88], [2.72, -12.19, 21.14], [-3.65, -5.6, 21.33], [-6.17, -8.46, 21.79], [1.23, -11.44, 22.12], [0.23, -13.24, 22.26], [2.11, -9.81, 22.76], [-4.71, -6.15, 22.71], [-0.1, -10.9, 23.6], [0.38, -15.95, 23.76], [2.17, -12.41, 23.82], [1.24, -14.29, 24.24], [-3.32, -8.77, 24.61], [-1.22, -11.66, 24.83], [-0.06, -13.18, 25.19], [-1.9, -10.07, 25.53], [-5.02, -6.24, 25.52], [-3.78, -7.22, 41.37], [2.32, -13.63, 39.83], [-2.55, -5.09, 37.46], [3.56, -11.49, 35.93], [2.34, -13.63, 33.61], [-2.53, -5.09, 32.07], [-3.75, -7.21, 29.72], [2.38, -13.57, 28.19], [-0.12, -5.09, 41.37], [-1.34, -2.95, 39.83], [1.11, -2.95, 37.46], [-0.09, -0.82, 35.93], [-1.32, -2.95, 33.61], [1.13, -2.96, 32.06], [-0.12, -5.12, 29.68], [-1.33, -2.94, 28.17], [-0.12, -13.63, 41.37], [-1.34, -11.49, 39.83], [1.11, -11.49, 37.46], [-0.09, -9.36, 35.93], [-1.32, -11.49, 33.61], [1.12, -11.49, 32.07], [-0.05, -13.68, 29.73], [-1.24, -11.59, 28.16], [3.53, -11.49, 41.37], [2.32, -9.36, 39.83], [4.77, -9.36, 37.46], [3.56, -7.22, 35.93], [2.34, -9.36, 33.61], [4.79, -9.36, 32.07], [3.58, -11.46, 29.77], [2.35, -9.28, 28.28], [-0.12, -0.82, 41.37], [5.98, -7.22, 39.83], [1.11, -15.76, 37.46], [-0.09, -13.63, 35.93], [5.99, -7.22, 33.61], [1.13, -15.77, 32.08], [-0.07, -0.84, 29.7], [6.04, -7.26, 28.16], [-0.12, -9.36, 41.37], [-1.34, -7.22, 39.83], [1.11, -7.22, 37.46], [-0.09, -5.09, 35.93], [-1.32, -7.22, 33.61], [1.12, -7.23, 32.06], [-0.14, -9.36, 29.7], [-1.35, -7.24, 28.13], [3.53, -7.22, 41.37], [2.32, -5.09, 39.83], [-2.55, -13.63, 37.46], [-3.75, -11.49, 35.93], [2.34, -5.09, 33.61], [-2.53, -13.62, 32.07], [3.61, -7.18, 29.78], [2.35, -5.14, 28.17], [-3.78, -11.49, 41.37], [-5.0, -9.36, 39.83], [-2.55, -9.36, 37.46], [-3.75, -7.22, 35.93], [-4.98, -9.36, 33.61], [-2.54, -9.36, 32.07], [-3.74, -11.5, 29.64], [-4.95, -9.32, 28.14]], "largest_force_eV_per_A": 0.029}, "notes_on_the_results": {"warnings": ["The Fermi level has reached r²SCAN's own conduction band, whose carriers hold it back, so the barriers are less sure. The edges are read just behind the relaxed atoms.", "Sb has few states at its Fermi level, which its faces, strain or doping can therefore move, and it's calculated without spin–orbit coupling."]}, "run_times": ["structure search with the learned potential PET-MAD and D3 (253 atoms): 781 s on 16 vCPUs (AMD EPYC).", "r²SCAN+rVV10 potentials and edges of a bulk crystal in our DFT code (18 atoms): 25 s on 16 vCPUs (Intel Xeon).", "HSE06 band edges of a bulk crystal in our DFT code (18 atoms): 12 s on 60 vCPUs (AMD EPYC).", "r²SCAN+rVV10 relaxation of a slab in our DFT code, 3 runs (64 to 253 atoms): 59 to 1,555 s each on 16 vCPUs (Intel Xeon).", "r²SCAN+rVV10 single point of a slab in our DFT code, 2 runs (189 to 253 atoms): 300 to 433 s each on 60 vCPUs (AMD EPYC, Intel Xeon).", "r²SCAN+rVV10 single point of a slab in our DFT code (64 atoms): 158 s on 16 vCPUs (Intel Xeon)."]}